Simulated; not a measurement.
{"formula": "Ba8Hf3Sb4O24", "space_group": "I4/mmm", "property": "surface energy and band edges", "of": {"face": "(1 0 1)", "terminations": ["Ba (out of Ba2O), with SbO4 at 0.85 Å, Ba2O at 1.73 Å and O at 1.91 Å beneath it as cut", "BaO (out of Ba2O), with O at 0.17 Å beneath it as cut"]}, "method": {"name": "r²SCAN on a slab, with HSE06 for the band edges that are marked so", "program": "dft", "known_error": "We haven't tested such a face's values against measurement."}, "notes": ["The cut shares one plane's atoms unevenly between the two sides, and a face that ends in a whole plane can have very different values.", "The cut breaks 26.1 Ba–O (2.76 to 3.11 Å), 3.9 Sb–O (2.04 to 2.07 Å) and 1.3 Hf–O (2.09 Å) bonds per nm², for the two new faces together.", "The slab's two sides differ, so its energy and stress are their means, and any pair of numbers is in the order of the terminations.", "The slab is bare and stoichiometric. A learned potential (PET-OMat) chose its cut and starting positions, from which r²SCAN relaxed it, with its middle held. A reconstruction may have been missed.", "The values leave out spin–orbit coupling.", "The remaining notes are on the crystal's structure and ground state.", "The gap in r²SCAN is typically 20 to 30% too narrow, by our tests."], "caution": "Some of these results are doubtful; see the notes after them.", "structure": {"cell": {"a": 8.256, "c": 16.635}, "sites": [["Ba", "16m", 0.2336, 0.2336, 0.3816], ["Hf", "2a", 0, 0, 0], ["Hf", "4d", 0, 0.5, 0.25], ["Sb", "4c", 0, 0.5, 0], ["Sb", "4e", 0, 0, 0.2424], ["O", "4e", 0, 0, 0.1247], ["O", "4e", 0, 0, 0.3575], ["O", "8g", 0, 0.5, 0.1243], ["O", "8i", 0.2518, 0, 0], ["O", "8j", 0.2298, 0.5, 0], ["O", "16n", 0, 0.2468, 0.2436]], "relaxed_in": "r²SCAN", "starting_structure": "a guess, made by putting other elements into another crystal's structure, and relaxing or resizing it with learned potentials", "slab": {"atoms": 117, "thickness_A": 22.2, "surface_cell": {"a": 8.26, "b": 10.16, "gamma": 114.0}}}, "values": {"mean_surface_energy_J_per_m2": 1.16, "ionisation_energy_eV": null, "electron_affinity_eV": null, "mean_tensile_surface_stress_averaged_over_directions_N_per_m": 0.8, "outer_atoms_move_out_from_slab_middle_A": [{"Ba": -0.19}, {"O": 0.0, "Ba": -0.22}]}, "ground_state": {"method": "r²SCAN", "program": "dft", "energy_above_hull_meV_per_atom": 0, "magnetic_order": "none"}, "notes_on_the_results": {"notes": ["Those differ slightly, which adds to the error of any difference between the runs, and can by itself fail a check.", "Once relaxed, the slab seems to have an electric field inside, which tilts its levels from one face to the other. So its levels are unreliable, and aren't given as values.", "The slab has a gap of at most 0.3 eV, because its faces have states of their own or charge passes between them. Moments or a larger reconstruction could widen the gap and lower the energy."]}, "run_times": {"this_property": ["The learned potential PET-OMat, first guess at the structure, which DFT may not use (39 atoms): 11 s on 4 vCPUs (AMD EPYC).", "The learned potential PET-OMat, screening and relaxations of candidate slabs, 6 runs: from 93 s (at most 128 atoms, 1 face) to 9.6 min (at most 128 atoms, 7 faces) on 16 vCPUs, summing to 27 min.", "r²SCAN single point, 22 runs: from 27 s (78 atoms, 6 k-points, cell with vacuum) to 21 min (117 atoms, 42 k-points, cell with vacuum) on 16 vCPUs, summing to 88 min.", "r²SCAN single point, 6 runs (39 atoms): from 35 s (3×3×3 k-mesh) to 46 s (20 k-points) on 4 vCPUs, summing to 4.1 min.", "r²SCAN relaxation in a fixed cell, 4 runs (4 k-points, cell with vacuum): from 95 s (78 atoms, 9 steps) to 12 min (117 atoms, 21 steps) on 16 vCPUs, summing to 21 min.", "r²SCAN single point with band energies, 2 runs (cell with vacuum): 6.5 min (117 atoms, 12 k-points, bands at 17 k-points) and 16 min (195 atoms, 4 k-points, bands at 12 k-points) on 16 vCPUs (Intel Xeon).", "r²SCAN single point with band energies (39 atoms, 16 k-points, bands at 1 k-point): 24 s on 4 vCPUs (AMD EPYC).", "HSE06 single point with band energies (39 atoms, 16 k-points, bands at 1 k-point): 34 s on 16 vCPUs (Intel Xeon).", "HSE06 single point, 2 runs (4 k-points, cell with vacuum): 3.1 min (78 atoms) and 4.5 min (117 atoms) on 16 vCPUs.", "r²SCAN single point, 2 runs (117 atoms, cell with vacuum): 5.4 min (9 k-points) and 22 min (49 k-points) on 16 vCPUs (Intel Xeon).", "Together these used 52 vCPU-hours.", "These runs were for 7 cuts of its faces together."]}}